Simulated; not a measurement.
{"formula": "CaAg4Sb2", "space_group": "R-3m", "property": "surface energy and work function", "of": {"face": "(0 0 0 1)", "termination": "half a plane of Ca, with Sb at 1.79 Å beneath it as cut"}, "method": {"name": "r²SCAN on a slab", "program": "dft"}, "notes": ["The cut leaves half of one plane on each side, and a face that ends in a whole plane can have very different values.", "The cut breaks 20.7 Ca–Ag (3.48 to 3.67 Å) and 15.5 Ca–Sb (3.26 Å) bonds per nm², for the two new faces together.", "The slab is bare and stoichiometric. A learned potential (PET-OMat) chose its cut and starting positions, from which r²SCAN relaxed it.", "The values leave out spin–orbit coupling."], "caution": "Some of these results are doubtful; see the notes after them.", "values": {"surface_energy_J_per_m2": null, "work_function_eV": null}, "structure": {"cell": {"a": 4.72, "c": 24.356}, "sites": [["Ca", "3a", 0, 0, 0], ["Ag", "6c", 0, 0, 0.1429], ["Ag", "6c", 0, 0, 0.4342], ["Sb", "6c", 0, 0, 0.2596]], "relaxed_in": "r²SCAN", "starting_structure": "a guess, made by putting other elements into another crystal's structure, and relaxing or resizing it with learned potentials", "slab": {"atoms": 28, "thickness_A": 16.2, "surface_cell": {"a": 4.72, "b": 8.18, "gamma": 90.0}}}, "ground_state": {"method": "r²SCAN", "program": "dft", "energy_above_hull_meV_per_atom": 22, "magnetic_order": "none"}, "notes_on_the_results": {"notes": ["More than 3.5 Å below the face, neighbouring atoms move 0.5 Å against each other as the slab relaxes, so it may no longer be a piece of this crystal. So its figures are unreliable, and none is given as a value."], "on_the_method": {"known_error": "None applies, since it gives no value."}}, "run_times": {"this_property": ["The learned potential PET-OMat, first guess at the structure, which DFT may not use (7 atoms): 6 s on 4 vCPUs (AMD EPYC).", "The learned potential PET-OMat, screening and relaxations of candidate slabs, 3 runs (at most 112 atoms): from 36 s (1 face) to 5.2 min (14 faces) on 16 vCPUs (AMD EPYC), summing to 6.8 min.", "r²SCAN relaxation in a fixed cell, 6 runs (cell with vacuum): from 11 s (14 atoms, 64 k-points, 5 steps) to 4.2 min (56 atoms, 20 k-points, 8 steps) on 16 vCPUs, summing to 11 min.", "r²SCAN single point, 7 runs: from 44 s (14 atoms, 714 k-points) to 3.2 min (56 atoms, 42 k-points, cell with vacuum) on 16 vCPUs, summing to 11 min.", "r²SCAN single point, 4 runs: from 41 s (14 atoms, 144 k-points, cell with vacuum) to 2.4 min (7 atoms, 1,440 k-points) on 4 vCPUs (Intel Xeon), summing to 6.5 min.", "Together these used 8.2 vCPU-hours.", "These runs were for 6 cuts of its faces together."]}}